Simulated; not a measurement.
{"material": "P6₃/mmc Tm(10-11) on F-43m BN(110)", "family": "metals on semiconductors and insulators", "design": {"substrate": "BN F-43m", "film": "Tm", "fit": 1}, "method": "One abrupt interface between two stoichiometric slabs in vacuum, at 0 K, with the film strained to the substrate. Indices are on the axes of each space group's standard setting. Each crystal was relaxed beforehand in r²SCAN+rVV10 in VASP. The learned potential PET-MAD ranked its faces and endings, and with D3 chose the arrangement, and but for magnetic metals and some other magnets set the film's thinning and inner displacements and each slab's far face, which DFT holds as they are. r²SCAN+rVV10 in our DFT code (PAW, 480 eV, dipole correction) relaxed up to 6 Å on each side of the interface, and the same atoms of each slab alone, for up to three pairs of endings. The values are those of the pair with the highest work of separation less the cost of its two cuts, which is the potential's less what the bare slabs gain in DFT. Band edges are those of the unstrained bulk crystals in HSE06, plus any spin–orbit shift from r²SCAN in VASP, lined up by the atoms' potentials in each slab's middle, and followed to the interface along any field there.", "check_against_measurements": {"summary": "The barriers were compared with published measurements on 249 pairs, whatever face was measured and with a pair's two barriers related by its measured gap, and were 0.45 eV off for electrons and 0.53 for holes (root mean square), with the largest misses on wide gaps. Their differences between two substrates under one metal beat predicting none, though for electrons only narrowly without the gaps of over 5 eV, but those between two metals on one substrate didn't: they were 0.44 eV off against 0.38, though 70% of those measured at 0.2 eV or more had the right sign. The works were compared with those of 62 pairs, mostly from liquid drops on ceramics or glass and then raised by 28% (the median by which the solid metals' calculated surface energies exceed their liquids' measured surface tensions), and were 0.76 J/m² too high on average, most of all on nitrides, SiC and diamond, and their differences were worse than predicting none (1.04 against 0.54 J/m²). The dipole is unchecked. Where two metals' barriers were calculated to differ by 0.65 eV or more, the measured difference was typically a third of that, so a ranking of metals is the calculation's, and may not hold in real contacts. The 25 electron barriers that were calculated at 0.6 eV or less, with 1.5 eV or more for holes, were 0.5 eV too low on average. About a fifth of the library was added after this comparison: most of its magnets, ordered alloys and semimetals, every crystal of over 24 atoms, and those with Pr, Nd or a noble gas. Eleven electron barriers with those metals, seven of them Cr's, were then 0.77 eV off, or 0.43 without Cr on BN, which was 2.2 eV too low. Three more were stopped unfinished.", "properties": {"electron barrier": {"bar": "missed, with an error in a change of substrate of 0.63 eV, against a bar of 0.40 and 1.31 for predicting no change", "least_change_taken_as_resolved": "0.65 eV"}, "hole barrier": {"bar": "missed, with an error in a change of substrate of 0.80 eV, against a bar of 0.40 and 1.71 for predicting no change", "least_change_taken_as_resolved": "0.8 eV"}}, "failed": {"a barrier's change between two metals on one substrate": "an error of 0.44 eV, against a bar of 0.40 and 0.38 for predicting no change", "work of separation": "an error in a change of 1.04 J/m², against a bar of 0.45 and 0.54 for predicting no change"}}, "known_limit": "Against measurements of liquid metals on crystals with a gap, this method's works of separation did worse than predicting no change. They are those of ideal, clean faces, and can be many times the measured ones, above all on diamond, SiC and nitrides. Where our DFT code holds a lanthanide's 4f shell in the core, it uses pslibrary's PAW files with an added f projector. That projector was set by agreement with VASP, so a repeat in VASP isn't wholly independent. Our DFT code often warns that a k-mesh, which is shifted off Γ, lacks the crystal's symmetry. For 107 bulk crystals with that warning, the HSE06 gaps were within 0.1 eV of VASP's. Its effect on the slabs is untested.", "warnings": ["The 4f electrons of Tm are held in the core, as for a trivalent atom, by pslibrary's PAW files with an added f projector that was set by agreement with VASP.", "Nothing tests how far the two crystals would react in time, or whether this interface could be grown. Other faces, endings or oxygen contents can give very different values."], "substrate": {"formula": "BN", "space_group": "F-43m", "lattice_lengths_A": [3.611, 3.611, 3.611], "face": "(110)", "cells_in_the_ending": 1, "outer_planes_before_relaxing": "BN, BN at 1.3 Å, BN at 2.6 Å", "on_the_relaxed_bare_face": "each element's outermost atom lies at a depth of 0.0 Å for N and 0.2 Å for B", "hse06_gap_eV": 5.79, "r2scan_rvv10_gap_without_spin_orbit_coupling_eV": 4.96, "spin_orbit_coupling_included": false, "bare_ionisation_energy_eV": 7.95, "bare_electron_affinity_eV": 2.16}, "film": {"formula": "Tm", "space_group": "P6_3/mmc", "lattice_lengths_A": [3.548, 3.548, 5.491], "face": "(10-11)", "cells_in_the_ending": 1, "outer_planes_before_relaxing": "Tm, Tm at 0.4 Å, Tm at 2.7 Å", "note": "The lattice lengths are the unstrained crystal's, and the bare levels the strained film's.", "bare_work_function_eV": 3.3}, "fit": "2 cells of Tm(10-11) on 5 of BN(110), with [1-210] along [001], in 46.1 Å² and 130 atoms; the film is strained by +1.8% and +1.4% in the plane and −1.2% along its normal", "values": {"electron_barrier_eV": 2.64, "hole_barrier_eV": 3.15, "work_of_separation_J_per_m2": 2.26, "shortest_distance_across_A": 2.27, "interface_dipole_eV": -1.51}, "standard_errors": {}, "definitions": {"electron_barrier_eV": "The substrate's conduction edge less the Fermi level.", "hole_barrier_eV": "The Fermi level less the substrate's valence edge.", "work_of_separation_J_per_m2": "The energy to part the interface into two relaxed slabs, with the film still strained.", "shortest_distance_across_A": "The shortest distance between an atom of the substrate and one of the film.", "interface_dipole_eV": "How far joining raises the film's levels against the substrate's, from where a common vacuum level puts them."}, "search": ["the learned potential PET-MAD, with D3's dispersion, relaxed 32 placings, and has a work of separation of 2.02 J/m² for this one", "BN ends, before relaxing and in one cell of its face, in BN, BN at 1.3 Å, BN at 2.6 Å", "Tm ends, before relaxing and in one cell of its face, in Tm, Tm at 0.4 Å, Tm at 2.7 Å", "the potential has no spin, and was given Y in place of Tm"], "other_endings": [], "bonding": "shortest distance across 2.27 Å (Tm–N, the film's atom first); contacts within 1.17 times their covalent radii and 0.7 Å of both atoms' shortest: Tm–N 15.2 per nm² at 2.27–2.92 Å, Tm–B 19.5 per nm² at 2.40–3.05 Å", "structure": {"cell_A": [[0.0, 3.611, 0.0], [-12.765, 0.0, 0.0], [0.0, 0.0, 40.32]], "symbols": "B N B N B N B N B N B N B N B N B N B N B N B N B N B N B N B N B N B N B N B N B N B N B N B N B N B N B N B N B N B N B N B N B N B N B N B N B N B N B N B N B N B N B N B N B N B N B N B N B N B N B N B N B N B N B N Tm Tm Tm Tm Tm Tm Tm Tm Tm Tm Tm Tm Tm Tm Tm Tm Tm Tm Tm Tm", "substrate_atoms": 110, "positions_from_the_learned_potential_A": [[-10.21, 3.42, 7.33], [-8.94, 2.76, 7.11], [-8.94, 1.8, 8.33], [-10.21, 0.92, 8.35], [-10.21, 3.61, 9.67], [-8.94, 2.71, 9.66], [-8.94, 1.81, 10.93], [-10.21, 0.9, 10.93], [-10.21, 3.61, 12.2], [-8.94, 2.71, 12.2], [-8.94, 1.81, 13.48], [-10.21, 0.9, 13.48], [-10.21, 0.0, 14.76], [-8.94, 2.71, 14.76], [-8.94, 1.81, 16.03], [-10.21, 0.9, 16.03], [-10.22, 0.0, 17.29], [-8.93, 2.71, 17.31], [-8.93, 1.79, 18.57], [-10.21, 0.93, 18.61], [-10.18, 3.5, 19.74], [-8.89, 2.74, 19.82], [-7.66, 3.42, 7.33], [-6.38, 2.76, 7.11], [-6.38, 1.8, 8.33], [-7.66, 0.92, 8.35], [-7.66, 3.61, 9.67], [-6.38, 2.71, 9.66], [-6.38, 1.81, 10.93], [-7.66, 0.9, 10.93], [-7.66, 3.61, 12.2], [-6.38, 2.71, 12.2], [-6.38, 1.81, 13.48], [-7.66, 0.9, 13.48], [-7.66, 0.0, 14.76], [-6.38, 2.71, 14.76], [-6.38, 1.81, 16.03], [-7.66, 0.9, 16.03], [-7.66, 3.6, 17.27], [-6.38, 2.71, 17.31], [-6.37, 1.81, 18.57], [-7.65, 0.93, 18.59], [-7.63, 3.46, 19.62], [-6.38, 2.75, 19.87], [-5.11, 3.42, 7.33], [-3.83, 2.76, 7.11], [-3.83, 1.8, 8.33], [-5.11, 0.92, 8.35], [-5.11, 3.61, 9.67], [-3.83, 2.71, 9.66], [-3.83, 1.81, 10.93], [-5.11, 0.9, 10.93], [-5.11, 3.61, 12.2], [-3.83, 2.71, 12.2], [-3.83, 1.81, 13.48], [-5.11, 0.9, 13.48], [-5.11, 0.0, 14.76], [-3.83, 2.71, 14.76], [-3.83, 1.81, 16.03], [-5.11, 0.9, 16.03], [-5.11, 0.0, 17.27], [-3.83, 2.71, 17.3], [-3.84, 1.8, 18.55], [-5.11, 0.94, 18.57], [-5.11, 3.57, 19.72], [-3.85, 2.73, 19.81], [-2.55, 3.42, 7.33], [-1.28, 2.76, 7.11], [-1.28, 1.8, 8.33], [-2.55, 0.92, 8.35], [-2.55, 3.61, 9.67], [-1.28, 2.71, 9.66], [-1.28, 1.81, 10.93], [-2.55, 0.9, 10.93], [-2.55, 3.61, 12.2], [-1.28, 2.71, 12.2], [-1.28, 1.81, 13.48], [-2.55, 0.9, 13.48], [-2.55, 0.0, 14.76], [-1.28, 2.71, 14.76], [-1.28, 1.81, 16.03], [-2.55, 0.9, 16.03], [-2.55, 3.6, 17.27], [-1.28, 2.71, 17.33], [-1.27, 1.8, 18.6], [-2.56, 0.92, 18.6], [-2.58, 3.44, 19.64], [-1.32, 2.74, 19.92], [-0.0, 3.42, 7.33], [-11.49, 2.76, 7.11], [-11.49, 1.8, 8.33], [-0.0, 0.92, 8.35], [-12.76, 3.61, 9.67], [-11.49, 2.71, 9.66], [-11.49, 1.81, 10.93], [-12.77, 0.9, 10.93], [0.0, 3.61, 12.2], [-11.49, 2.71, 12.2], [-11.49, 1.81, 13.48], [-12.77, 0.9, 13.48], [-12.77, 0.0, 14.76], [-11.49, 2.71, 14.76], [-11.49, 1.81, 16.03], [0.0, 0.9, 16.03], [-12.77, 0.01, 17.31], [-11.49, 2.71, 17.33], [-11.49, 1.82, 18.6], [-0.0, 0.93, 18.62], [-0.02, 3.55, 19.85], [-11.47, 2.75, 19.92], [-1.57, 2.63, 33.21], [-10.9, 2.63, 32.77], [-0.08, 0.82, 30.59], [-9.4, 0.82, 30.1], [-11.32, 2.63, 27.77], [-1.49, 0.83, 27.3], [-9.82, 0.81, 24.94], [-0.03, 2.72, 24.53], [-1.72, 0.95, 21.91], [-11.34, 1.09, 21.77], [-7.95, 0.82, 33.21], [-4.52, 0.82, 32.77], [-6.46, 2.63, 30.59], [-3.02, 2.63, 30.1], [-4.94, 0.82, 27.77], [-7.87, 2.63, 27.3], [-3.37, 2.66, 24.93], [-6.41, 0.74, 24.59], [-8.37, 2.59, 22.11], [-4.94, 2.28, 21.84]], "relaxed_positions_A": [[-10.21, 3.42, 7.33], [-8.94, 2.76, 7.11], [-8.94, 1.8, 8.33], [-10.21, 0.92, 8.35], [-10.21, 3.61, 9.67], [-8.94, 2.71, 9.66], [-8.94, 1.81, 10.93], [-10.21, 0.9, 10.93], [-10.21, 3.61, 12.2], [-8.94, 2.71, 12.2], [-8.94, 1.81, 13.48], [-10.21, 0.9, 13.48], [-10.21, 0.0, 14.76], [-8.94, 2.71, 14.76], [-8.94, 1.81, 16.03], [-10.21, 0.9, 16.03], [-10.21, 0.01, 17.32], [-8.94, 2.71, 17.31], [-8.93, 1.8, 18.61], [-10.2, 0.92, 18.63], [-10.17, 3.54, 19.85], [-8.89, 2.74, 19.86], [-7.66, 3.42, 7.33], [-6.38, 2.76, 7.11], [-6.38, 1.8, 8.33], [-7.66, 0.92, 8.35], [-7.66, 3.61, 9.67], [-6.38, 2.71, 9.66], [-6.38, 1.81, 10.93], [-7.66, 0.9, 10.93], [-7.66, 3.61, 12.2], [-6.38, 2.71, 12.2], [-6.38, 1.81, 13.48], [-7.66, 0.9, 13.48], [-7.66, 0.0, 14.76], [-6.38, 2.71, 14.76], [-6.38, 1.81, 16.03], [-7.66, 0.9, 16.03], [-7.66, 3.6, 17.28], [-6.38, 2.71, 17.29], [-6.36, 1.8, 18.58], [-7.65, 0.91, 18.59], [-7.62, 3.45, 19.63], [-6.37, 2.73, 19.81], [-5.11, 3.42, 7.33], [-3.83, 2.76, 7.11], [-3.83, 1.8, 8.33], [-5.11, 0.92, 8.35], [-5.11, 3.61, 9.67], [-3.83, 2.71, 9.66], [-3.83, 1.81, 10.93], [-5.11, 0.9, 10.93], [-5.11, 3.61, 12.2], [-3.83, 2.71, 12.2], [-3.83, 1.81, 13.48], [-5.11, 0.9, 13.48], [-5.11, 0.0, 14.76], [-3.83, 2.71, 14.76], [-3.83, 1.81, 16.03], [-5.11, 0.9, 16.03], [-5.11, 0.0, 17.3], [-3.83, 2.7, 17.29], [-3.85, 1.78, 18.58], [-5.1, 0.92, 18.57], [-5.1, 3.63, 19.83], [-3.84, 2.69, 19.81], [-2.55, 3.42, 7.33], [-1.28, 2.76, 7.11], [-1.28, 1.8, 8.33], [-2.55, 0.92, 8.35], [-2.55, 3.61, 9.67], [-1.28, 2.71, 9.66], [-1.28, 1.81, 10.93], [-2.55, 0.9, 10.93], [-2.55, 3.61, 12.2], [-1.28, 2.71, 12.2], [-1.28, 1.81, 13.48], [-2.55, 0.9, 13.48], [-2.55, 0.0, 14.76], [-1.28, 2.71, 14.76], [-1.28, 1.81, 16.03], [-2.55, 0.9, 16.03], [-2.55, 3.59, 17.28], [-1.27, 2.71, 17.31], [-1.27, 1.78, 18.59], [-2.56, 0.89, 18.59], [-2.6, 3.39, 19.62], [-1.33, 2.73, 19.89], [-0.0, 3.42, 7.33], [-11.49, 2.76, 7.11], [-11.49, 1.8, 8.33], [-0.0, 0.92, 8.35], [-12.76, 3.61, 9.67], [-11.49, 2.71, 9.66], [-11.49, 1.81, 10.93], [-12.77, 0.9, 10.93], [0.0, 3.61, 12.2], [-11.49, 2.71, 12.2], [-11.49, 1.81, 13.48], [-12.77, 0.9, 13.48], [-12.77, 0.0, 14.76], [-11.49, 2.71, 14.76], [-11.49, 1.81, 16.03], [0.0, 0.9, 16.03], [-12.75, 0.01, 17.32], [-11.48, 2.71, 17.33], [-11.48, 1.82, 18.65], [-0.0, 0.91, 18.62], [-0.04, 3.54, 19.88], [-11.49, 2.76, 19.94], [-1.87, 2.81, 32.86], [-11.2, 2.81, 32.42], [-0.38, 1.0, 30.24], [-9.71, 1.0, 29.75], [-11.63, 2.81, 27.41], [-1.79, 1.01, 26.95], [-10.09, 0.99, 24.76], [-0.28, 2.89, 24.36], [-1.85, 1.32, 21.73], [-11.48, 1.1, 21.72], [-8.26, 1.0, 32.86], [-4.82, 1.0, 32.42], [-6.76, 2.81, 30.24], [-3.32, 2.81, 29.75], [-5.24, 1.0, 27.41], [-8.17, 2.81, 26.95], [-3.64, 2.86, 24.67], [-6.68, 0.87, 24.43], [-8.65, 2.73, 22.11], [-5.21, 2.12, 21.69]], "largest_force_eV_per_A": 0.161}, "run_times": ["structure search with the learned potential PET-MAD and D3 (130 atoms): 366 s on 16 vCPUs (AMD EPYC).", "r²SCAN+rVV10 potentials and edges of a bulk crystal in our DFT code (2 atoms): 5 s on 16 vCPUs (AMD EPYC).", "HSE06 band edges of a bulk crystal in our DFT code (2 atoms): 6 s on 16 vCPUs (AMD EPYC).", "r²SCAN+rVV10 relaxation of a slab in our DFT code, 4 runs (20 to 130 atoms): 82 to 868 s each on 16 vCPUs (AMD EPYC, Intel Xeon).", "r²SCAN+rVV10 single point of a slab in our DFT code, 3 runs (20 to 130 atoms): 62 to 503 s each on 16 vCPUs (AMD EPYC, Intel Xeon)."]}